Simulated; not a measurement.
{"series": "Selective deposition: each precursor on a layer of butanal on bare TiN(100)", "what_changes": "the precursor", "about": "These values are gathered from the members' own records, and the series may have further members that aren't given here. A pair of members is compared in the methods that have both. The methods disagree on it if two put it in opposite orders, each by more than any stated margin, and it's otherwise too close to tell if one is within that margin. Signs are counted likewise. A percentage is null where the mean size is within the margin. Agreement between methods doesn't show that they're right.", "quantities": [{"quantity": "the whole precursor's adsorption energy on the full layer, in eV", "methods_and_checks": ["Plane-wave PAW DFT on slabs in the DFT code. Learned potentials proposed the structures, r²SCAN+rVV10 converged them, and any other method is a single point on those. Energies have no zero-point terms. Each member has the fastest of its searched reactions, by transition-state theory at 250 °C and 10 Pa, so the sort can change along the series. A product can fall back until its by-product leaves, or until a further step uses it up, which is assumed to take a second. An H atom that splits off an arriving molecule on a metal is assumed not to return. The layer is one packing in a small periodic cell, on an ideal slab, and a missing molecule repeats in every cell. A real layer has a range of gaps, and boundaries and dirt, and can spread aside to make room. A co-reactant can also change it, as by hydrolysing a silane's remaining ligands. So these numbers don't say whether a real film grows. No barrier in a layer has been checked against a measurement. Forty cases on layers were searched again, from another seed and with twice the effort. In r²SCAN+rVV10, 76 bound states moved by 0.06 eV on average (5% of the binding), and three were lower by 0.2 to 0.9 eV. 126 reactions' tops moved by 0.15 eV (13% of their mean distance from the gas's level): 12 were lower by 0.2 to 1.3 eV, and 14 higher by 0.2 to 1.0. So the fastest rate at 250 °C moved over a hundredfold on 17 of 75 faces. Both searches share their potentials and their rules for sites, and can miss the same path. These are calculated steps on ideal slabs, and no forecast of whether or where a film grows, even where the methods agree. A rule that we built on such steps called 22 of 50 published cases of selective deposition rightly (44%), where always saying “no selectivity” gets 25."], "members": [{"member": "Hf(NMe₂)₄ [tetrakis(dimethylamido)hafnium]", "r²SCAN+rVV10": -0.67, "rev-vdW-DF2": -0.6, "optB88-vdW": -0.96}, {"member": "Mo(NtBu)₂(NMe₂)₂ [bis(tert-butylimido)bis(dimethylamido)molybdenum]", "r²SCAN+rVV10": -0.67, "rev-vdW-DF2": -0.59, "optB88-vdW": -1.01}, {"member": "MoF₆ [molybdenum hexafluoride]", "note": "It binds more strongly beyond a barrier to its entry. It's held by a transfer of charge, with no bond, and so this depends on its coverage.", "r²SCAN+rVV10": -1.33, "rev-vdW-DF2": -1.09, "optB88-vdW": -1.38}, {"member": "MoOCl₄ [tetrachlorooxomolybdenum]", "note": "It's held by a transfer of charge, with no bond, and so this depends on its coverage.", "r²SCAN+rVV10": -1.7, "rev-vdW-DF2": -1.38, "optB88-vdW": -1.71}, {"member": "MoO₂Cl₂ [dichlorodioxomolybdenum]", "note": "It binds more strongly beyond a barrier to its entry.", "r²SCAN+rVV10": -0.6, "rev-vdW-DF2": -0.52, "optB88-vdW": -0.76}, {"member": "Ru(EtCp)₂ [bis(ethylcyclopentadienyl)ruthenium]", "r²SCAN+rVV10": -0.83, "rev-vdW-DF2": -0.68, "optB88-vdW": -1.06}, {"member": "Ru(dmbd)(CO)₃ [tricarbonyl(2,3-dimethylbutadiene)ruthenium]", "r²SCAN+rVV10": -0.61, "rev-vdW-DF2": -0.57, "optB88-vdW": -0.87}, {"member": "Ru(tmm)(CO)₃ [tricarbonyl(trimethylenemethane)ruthenium]", "r²SCAN+rVV10": -0.51, "rev-vdW-DF2": -0.39, "optB88-vdW": -0.65}, {"member": "RuCp₂ [bis(cyclopentadienyl)ruthenium]", "r²SCAN+rVV10": -0.63, "rev-vdW-DF2": -0.49, "optB88-vdW": -0.78}, {"member": "RuO₄ [ruthenium tetroxide]", "note": "It's held by a transfer of charge, with no bond, and so this depends on its coverage.", "r²SCAN+rVV10": -1.06, "rev-vdW-DF2": -0.85, "optB88-vdW": -1.11}]}, {"quantity": "the energy of the fastest reaction's top on the full layer, from the reactants, in eV"}, {"quantity": "the whole precursor's adsorption energy on the layer with one molecule missing, in eV"}, {"quantity": "the energy of the fastest reaction's top on the layer with one molecule missing, from the reactants, in eV"}]}